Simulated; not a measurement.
{"series": "Single impacts of Ar at 15 eV on monoclinic HfO₂(-111), along the normal, aimed at a point 0.1 Å from the highest atom", "what_changes": "the surface's ending or coverage, and with it the atoms at the aim", "about": "These values are gathered from the members' own records, and the series may have further members that aren't given here. A pair of members is compared in the methods that have both. The methods disagree on it if two put it in opposite orders, each by more than any stated margin, and it's otherwise too close to tell if one is within that margin. Signs are counted likewise. A percentage is null where the mean size is within the margin. Agreement between methods doesn't show that they're right.", "quantities": [{"quantity": "the share of its energy that the projectile takes away, in %", "methods_and_checks": ["Each value is from one trajectory of a neutral atom into a slab at rest, by Born–Oppenheimer dynamics in VASP in the functional that is named. It hasn't been checked against measurements. The periodic cells are small, which can change what leaves and the damage. Such cells were tested against much larger ones with Ar, on a learned potential. Where either cell lost an atom off its top, both lost as many in about 70%. The counts of broken bonds differed by 28% of their mean. Bonds are judged by distance."], "members": [{"member": "bare monoclinic HfO₂(-111)", "note": "In r²SCAN: The Ar is reflected, and keeps 1.26 eV (8.4% of its energy). Nothing else leaves within 229 fs. Once relaxed, atoms of the slab that have moved by over 1 Å: 3 O (the deepest began 4.6 Å beneath the host's top), of which 1 took a like atom's place. The furthest move is 2.36 Å. Bonds between its remaining atoms that are broken: 2 Hf–O. New ones: 4 Hf–O (2.15 to 2.34 Å).", "r²SCAN": 8.4}, {"member": "chlorinated monoclinic HfO₂(-111), with 2.3 terminal Cl and 6.9 bridging Cl per nm²", "note": "In r²SCAN: The Ar is reflected, and keeps 0.70 eV (4.7% of its energy). Nothing else leaves within 296 fs. No bond is left broken or new. Its own record lists a doubt.", "r²SCAN": 4.7}, {"member": "fluorinated monoclinic HfO₂(-111), with 18.3 F per nm²", "note": "In r²SCAN: The Ar is reflected, and keeps 0.50 eV (3.4% of its energy). Nothing else leaves within 177 fs. Once relaxed, atoms of the slab that have moved by over 1 Å: 2 F (the deepest began 0.7 Å beneath the host's top), of which 1 took a like atom's place. The furthest move is 2.65 Å. Bonds between its remaining atoms that are broken: 4 Hf–F and 1 Hf–O. New ones: 4 Hf–F and 1 Hf–O (2.18 to 2.41 Å). Its own record lists a doubt.", "r²SCAN": 3.4}]}, {"quantity": "the projectile's greatest depth beneath the top layer of Hf atoms, in Å", "methods_and_checks": ["Each value is from one trajectory of a neutral atom into a slab at rest, by Born–Oppenheimer dynamics in VASP in the functional that is named. It hasn't been checked against measurements. That layer's height is the one above which the slab at rest has about one such atom per 30 Å²."], "members": [{"member": "bare monoclinic HfO₂(-111)", "note": "Its highest Hf, which is bonded to 6 O, lies 0.3 Å above that layer, and its highest atom of any kind 1.2 Å.", "r²SCAN": -2.15}, {"member": "chlorinated monoclinic HfO₂(-111), with 2.3 terminal Cl and 6.9 bridging Cl per nm²", "note": "Its highest Hf, which is bonded to 3 Cl and 4 O, lies 0.1 Å above that layer, and its highest atom of any kind 2.3 Å. Its own record lists a doubt.", "r²SCAN": -3.65}, {"member": "fluorinated monoclinic HfO₂(-111), with 18.3 F per nm²", "note": "Its highest Hf, which is bonded to 3 O and 5 F, lies 0.3 Å above that layer, and its highest atom of any kind 2.1 Å. Its own record lists a doubt.", "r²SCAN": -3.19}]}, {"quantity": "the greatest kinetic energy of any of the slab's atoms, in eV", "methods_and_checks": ["Each value is from one trajectory of a neutral atom into a slab at rest, by Born–Oppenheimer dynamics in VASP in the functional that is named. It hasn't been checked against measurements."], "members": [{"member": "bare monoclinic HfO₂(-111)", "r²SCAN": 3.62}, {"member": "chlorinated monoclinic HfO₂(-111), with 2.3 terminal Cl and 6.9 bridging Cl per nm²", "note": "Its own record lists a doubt.", "r²SCAN": 7.39}, {"member": "fluorinated monoclinic HfO₂(-111), with 18.3 F per nm²", "note": "Its own record lists a doubt.", "r²SCAN": 7.19}]}, {"quantity": "the potential energy at the step with the greatest force on the projectile, in eV", "methods_and_checks": ["Single points in VASP on structures from one r²SCAN trajectory for each member, counted from the slab at rest and the projectile far away. All the methods share those structures, and what an impact leaves is partly chance, so their agreement doesn't make a jump between members a trend. No such energy has been checked against a measurement."], "members": [{"member": "bare monoclinic HfO₂(-111)", "r²SCAN": 6.6, "r²SCAN+rVV10": 6.47, "PBEsol": 6.18, "RPBE": 6.99}, {"member": "chlorinated monoclinic HfO₂(-111), with 2.3 terminal Cl and 6.9 bridging Cl per nm²", "note": "Its own record lists a doubt.", "r²SCAN": 7.93, "r²SCAN+rVV10": 7.82, "PBEsol": 7.31, "RPBE": 8.1}, {"member": "fluorinated monoclinic HfO₂(-111), with 18.3 F per nm²", "note": "Its own record lists a doubt.", "r²SCAN": 8.09, "r²SCAN+rVV10": 7.98, "PBEsol": 7.75, "RPBE": 8.54}], "agreement": {"margin": 0.2, "all methods": {"on_each_member's_sign": {"agree": 3, "disagree": 0}, "on_each_pair's_order": {"agree": 2, "disagree": 0, "too_close_to_tell": 1}}, "r²SCAN+rVV10 against r²SCAN": {"on_each_member's_sign": {"agree": 3, "disagree": 0}, "on_each_pair's_order": {"agree": 2, "disagree": 0, "too_close_to_tell": 1}, "mean_difference": -0.117, "mean_absolute_difference_as_percent_of_the_mean_size": 1.5, "mean_absolute_difference_in_changes_between_members_as_percent_of_their_mean_size": 1.3}, "PBEsol against r²SCAN": {"on_each_member's_sign": {"agree": 3, "disagree": 0}, "on_each_pair's_order": {"agree": 2, "disagree": 0, "too_close_to_tell": 1}, "mean_difference": -0.46, "mean_absolute_difference_as_percent_of_the_mean_size": 6.1, "mean_absolute_difference_in_changes_between_members_as_percent_of_their_mean_size": 18.8}, "RPBE against r²SCAN": {"on_each_member's_sign": {"agree": 3, "disagree": 0}, "on_each_pair's_order": {"agree": 2, "disagree": 0, "too_close_to_tell": 1}, "mean_difference": 0.337, "mean_absolute_difference_as_percent_of_the_mean_size": 4.5, "mean_absolute_difference_in_changes_between_members_as_percent_of_their_mean_size": 18.8}}}, {"quantity": "the lasting energy of the relaxed slab and of all that left it, in eV", "methods_and_checks": ["Single points in VASP on structures from one r²SCAN trajectory for each member, counted from the slab at rest and the projectile far away. All the methods share those structures, and what an impact leaves is partly chance, so their agreement doesn't make a jump between members a trend. No such energy has been checked against a measurement. The periodic cells are small, which can change what leaves and the damage. Such cells were tested against much larger ones with Ar, on a learned potential. Where either cell lost an atom off its top, both lost as many in about 70%. The counts of broken bonds differed by 28% of their mean. Bonds are judged by distance."], "members": [{"member": "bare monoclinic HfO₂(-111)", "r²SCAN": 1.97, "r²SCAN+rVV10": 1.79, "PBEsol": 1.74, "RPBE": 2.44}, {"member": "chlorinated monoclinic HfO₂(-111), with 2.3 terminal Cl and 6.9 bridging Cl per nm²", "note": "No bond is left broken or new. Its own record lists a doubt."}, {"member": "fluorinated monoclinic HfO₂(-111), with 18.3 F per nm²", "note": "Its own record lists a doubt.", "r²SCAN": 1.35, "r²SCAN+rVV10": 1.35, "PBEsol": 1.32, "RPBE": 1.3}], "agreement": {"margin": 0.3, "all methods": {"on_each_member's_sign": {"agree": 2, "disagree": 0}, "on_each_pair's_order": {"agree": 1, "disagree": 0}}, "r²SCAN+rVV10 against r²SCAN": {"on_each_member's_sign": {"agree": 2, "disagree": 0}, "on_each_pair's_order": {"agree": 1, "disagree": 0}, "mean_difference": -0.09, "mean_absolute_difference_as_percent_of_the_mean_size": 5.4, "mean_absolute_difference_in_changes_between_members_as_percent_of_their_mean_size": 29.0}, "PBEsol against r²SCAN": {"on_each_member's_sign": {"agree": 2, "disagree": 0}, "on_each_pair's_order": {"agree": 1, "disagree": 0}, "mean_difference": -0.13, "mean_absolute_difference_as_percent_of_the_mean_size": 7.8, "mean_absolute_difference_in_changes_between_members_as_percent_of_their_mean_size": 32.3}, "RPBE against r²SCAN": {"on_each_member's_sign": {"agree": 2, "disagree": 0}, "on_each_pair's_order": {"agree": 1, "disagree": 0}, "mean_difference": 0.21, "mean_absolute_difference_as_percent_of_the_mean_size": 15.7, "mean_absolute_difference_in_changes_between_members_as_percent_of_their_mean_size": 83.9}}}]}